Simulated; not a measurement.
{"formula": "Ac2AgP2O", "space_group": "C2/m", "property": "Bader charges", "method": {"name": "r²SCAN, with Bader's analysis of the density", "program": "our DFT code", "known_error": "In our tests on over 100 crystals, our DFT code's and VASP's mean charges of an element differed by 0.01 e in the median, and by about 0.3 e at most, in perchlorates, where our DFT code's match a calculation with all the electrons."}, "notes": ["Sites are numbered by element in the order of the structure's list, and are given only where an element's atoms differ by 0.05 e or more.", "A Bader charge is not an oxidation state: in a salt it's usually smaller, and in an alloy it also counts how the atoms share the space.", "Our own script averages the atoms' charges, and gives any maximum of the density on a bond between two like atoms of a non-metal or metalloid to those atoms.", "The values leave out spin–orbit coupling.", "The remaining notes are on the crystal's structure and ground state.", "r²SCAN puts Cu's and Ag's filled d levels too high, so such a compound's gap is typically 0.6 to 1.1 eV too narrow, and can close."], "structure": {"cell": {"a": 15.949, "b": 4.43, "c": 10.429, "beta": 131.02}, "sites": [["Ac", "4i", 0.1311, 0, 0.3087], ["Ac", "4i", 0.1726, 0, 0.7331], ["Ag", "4i", 0.4119, 0, 0.121], ["P", "4i", 0.1489, 0, 0.0255], ["P", "4i", 0.4575, 0, 0.5529], ["O", "4i", 0.2765, 0, 0.6283]], "relaxed_in": "r²SCAN", "starting_structure": "a guess, made by putting other elements into a structure that a learned potential had relaxed, and scaling its cell"}, "values": {"mean_charges_e": {"Ac": 2.0, "Ag": -0.12, "P": -1.22, "O": -1.45}, "charges_of_unlike_sites_e": {"Ac1": 2.09, "Ac2": 1.92, "P1": -1.35, "P2": -1.09}, "mean_basin_volumes_Å3": {"Ac": 23.8, "Ag": 22.3, "P": 27.1, "O": 15.0}}, "ground_state": {"method": "r²SCAN", "program": "our DFT code", "energy_above_hull_meV_per_atom": 2, "magnetic_order": "none"}, "run_times": {"this_property": ["Our DFT code, r²SCAN single point with Bader charges (12 atoms, 135 k-points): 72 s on 4 vCPUs (Intel Xeon)."]}}